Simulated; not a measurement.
{"formula": "Ba4Pd3O9", "space_group": "P1", "property": "effective masses", "method": {"name": "r²SCAN without spin–orbit coupling or phonons, as the bare bands' conductivity masses, averaged over each edge's carriers at 300 K", "program": "The DFT code and BoltzTraP2 26.3.1"}, "notes": ["A carrier's mass is the harmonic mean over directions.", "The distance to the next band is the least at one k-point, among the states within 0.1 eV of the edge.", "A density-of-states mass gives the effective density of states at 300 K, and can lie under the conductivity mass where a band isn't parabolic.", "Values are capped at 50 mₑ. A heavier mass is only rough, and the interpolation's noise can make it far too light.", "Coordinates of k are in the reciprocal axes of the conventional cell.", "The remaining notes are on the crystal's structure and ground state.", "In our tests on compounds of Rh, Ir, Pd, Pt or Au with oxygen or a halogen, the gap in r²SCAN was typically 30 to 50% narrower than HSE06's, which may itself be too wide."], "caution": "Some of these results are doubtful; see the notes after them.", "values": {"electron_mass_mₑ": 6.9, "electron_masses_by_direction_mₑ": {"at 16° from a": 4.1, "at 18° from c": 7.7, "at 15° from the normal to the ac plane": 17}, "electron_density_of_states_mass_mₑ": 5.0, "effective_density_of_conduction_states_at_300_K_per_cm3": 2.8e+20, "conduction_bottom_at": "Γ", "distance_to_the_next_conduction_band_eV": 0.02, "hole_mass_mₑ": 10, "hole_masses_by_direction_mₑ": {"at 2° from a": 4.0, "at 3° from [01−1]": 30, "at 3° from [011]": "over 50"}, "hole_density_of_states_mass_mₑ": 9.6, "effective_density_of_valence_states_at_300_K_per_cm3": 7.5e+20, "valence_top_at": "zone-boundary point k = (0.5, 0, 0.5)", "distance_to_the_next_valence_band_eV": 0.0}, "structure": {"cell": {"a": 8.42, "b": 10.1, "c": 10.129, "alpha": 60.42, "beta": 89.91, "gamma": 90.02}, "sites": [["Ba", "1a", 0, 0, 0], ["Ba", "1a", 0.0024, 0.7085, 0.656], ["Ba", "1a", 0.0033, 0.3719, 0.352], ["Ba", "1a", 0.2506, 0.0367, 0.3351], ["Ba", "1a", 0.2516, 0.3686, 0.6623], ["Ba", "1a", 0.2522, 0.6948, 0.9997], ["Ba", "1a", 0.4971, 0.6736, 0.6674], ["Ba", "1a", 0.5036, 0.3839, 0.3174], ["Ba", "1a", 0.5032, 0.0257, 0.0258], ["Ba", "1a", 0.748, 0.0599, 0.3373], ["Ba", "1a", 0.7516, 0.3417, 0.6885], ["Ba", "1a", 0.7533, 0.6931, 0.9837], ["Pd", "1a", 0.091, 0.7015, 0.3257], ["Pd", "1a", 0.1709, 0.0427, 0.6572], ["Pd", "1a", 0.3326, 0.3664, 0.9917], ["Pd", "1a", 0.4129, 0.7027, 0.324], ["Pd", "1a", 0.5092, 0.9672, 0.7298], ["Pd", "1a", 0.6557, 0.3653, 0.9929], ["Pd", "1a", 0.7521, 0.7002, 0.4004], ["Pd", "1a", 0.8478, 0.04, 0.6605], ["Pd", "1a", 0.9942, 0.2952, 0.0667], ["O", "1a", 0.0078, 0.0437, 0.5076], ["O", "1a", 0.0092, 0.1821, 0.6785], ["O", "1a", 0.009, 0.8758, 0.8095], ["O", "1a", 0.1797, 0.2105, 1.0009], ["O", "1a", 0.1796, 0.3751, 0.1363], ["O", "1a", 0.219, 0.53, 0.8197], ["O", "1a", 0.2505, 0.706, 0.4791], ["O", "1a", 0.251, 0.8534, 0.1803], ["O", "1a", 0.2534, 0.5523, 0.3305], ["O", "1a", 0.2846, 0.2159, 0.4933], ["O", "1a", 0.3221, 0.0345, 0.8126], ["O", "1a", 0.3254, 0.8999, 0.6461], ["O", "1a", 0.493, 0.2123, 0.1595], ["O", "1a", 0.4947, 0.3476, 0.8508], ["O", "1a", 0.4955, 0.5161, 0.9893], ["O", "1a", 0.5278, 0.7051, 0.151], ["O", "1a", 0.5637, 0.5482, 0.4767], ["O", "1a", 0.5664, 0.8508, 0.3324], ["O", "1a", 0.6947, 0.8928, 0.6525], ["O", "1a", 0.6983, 0.0236, 0.823], ["O", "1a", 0.7283, 0.2161, 0.4991], ["O", "1a", 0.7745, 0.5282, 0.8195], ["O", "1a", 0.8064, 0.2036, 0.0078], ["O", "1a", 0.8074, 0.3747, 0.1397], ["O", "1a", 0.9362, 0.8528, 0.3271], ["O", "1a", 0.9414, 0.5515, 0.4845], ["O", "1a", 0.9762, 0.6915, 0.1585]], "relaxed_in": "r²SCAN", "starting_structure": "a guess, made by putting other elements into another crystal's structure, and relaxing or resizing it with learned potentials"}, "ground_state": {"method": "r²SCAN", "program": "dft", "energy_above_hull_meV_per_atom": 0, "magnetic_order": "none"}, "notes_on_the_results": {"notes": ["Holes, whose edge lies at the zone-boundary point k = (0.5, 0, 0.5): 4.03 mₑ at 2° from a, 29.9 at 3° from [01−1] and 140 at 3° from [011], with a harmonic mean of 10.4. Their density-of-states mass, with all bands and valleys, is 9.62 mₑ. At the edge's own wavevector, the next band lies 0.04 eV lower. Among the states within 0.1 eV of the edge, that vertical distance falls to zero.", "HSE06 puts the valence top at zone-boundary point k = (0.5, −0.5, 0), so the holes' masses may differ from these.", "The gap of these bands, 1.66 eV, is well under HSE06's with spin–orbit coupling, 2.99, so their edges may be other states than the real ones, or have other shapes."], "on_the_method": {"known_error": "We have no test on bands as narrow as its electrons' and holes', whose masses depend strongly on the functional, and whose real carriers often hop as small polarons."}}, "run_times": {"this_property": ["r²SCAN single point with band energies, 4 runs (48 atoms, 18 k-points): from 56 s (bands at 42 k-points) to 5.8 min (bands at 320 k-points) on 16 vCPUs (AMD EPYC), summing to 16 min.", "BoltzTraP2, band interpolation and Boltzmann transport (48 atoms, 22 bands, 290 irreducible k-points): 5 s on 4 vCPUs (AMD EPYC).", "Together these used 4.2 vCPU-hours."]}}